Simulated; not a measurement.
{"property": "how strain changes a point defect's energies", "host": "germanium", "formula": "Ge", "defect": "B on a site of Ge paired with an interstitial F", "symbol": "B_Ge–F_i", "method": "Plane-wave PAW DFT, in a supercell of 256 sites with one k-point away from Γ, Gaussian smearing of 0.01 eV and no symmetry, at 0 K and without vibrations, dispersion or spin–orbit coupling. Each charge starts from its own lowest site, structure and spin, which a search of many sites, rebonded shapes and random moves had found in r²SCAN and HSE06, without strain and with an older build. HSE06 relaxed the atoms to 0.005 eV/Å without strain, and to 0.01 at each strain of the series. DD-r²SCAN and r²SCAN each moved the atoms again, without strain. Each method has its own lattice and elastic constants, and its cutoff's middle is 510 eV in HSE06, 570 eV in DD-r²SCAN and 570 eV in r²SCAN. DD-r²SCAN is a dielectric-dependent global hybrid on r²SCAN, whose 5.8% of exact exchange is the inverse of r²SCAN's optical permittivity. Each relaxed cell was searched for lower electronic states. A strained one starts from the unstrained structure and magnetic order, so another form may come lower under strain. Dipoles come from the stress less the perfect supercell's, averaged over the defect's own symmetry. Charged formation energies have Kumagai and Oba's correction, with r²SCAN's static permittivity and its slope in the strain. Their dipoles take the band edge's own slope, in place of the program's estimated offset.", "known_error": "Against measurements, and as a share of their mean size, HSE06 missed the volumes of 12 dopants in Si, Ge, GaAs and diamond by 20% on average, the pressure shifts of 16 levels in Si, Ge, GaAs and InP by 19%, and the traceless dipoles of 6 defects in Si and diamond by 26%, with every clear sign right. Most of those levels' shifts are largely the band's own. No other host was checked, and so no oxide or nitride.", "definitions": "Strain and stress are positive in tension. The conventional cell's a lies along x and its b in the plane of x and y, and tensors are listed as xx, yy, zz, yz, xz and xy. The elastic dipole is minus the formation energy's slope in the strain, with the atoms' chemical potentials fixed. The relaxation volume is that energy's slope in the pressure, where 1 Å³ is 6.24 meV/GPa. It's the crystal's change of volume at a fixed number of sites. An atom's listed neighbours are only its nearest, and may leave out bonds that are over about a tenth longer. A charged defect's values depend on where its electrons go, and have the Fermi level tied to the valence band's top unless they name the conduction band. Where a strain splits either edge, dipoles and slopes take its mean, while the series takes the highest valence state and the lowest conduction one. Germanium's gap and conduction edge are taken at L, as in the real crystal, though a method can put Γ lower. Under biaxial strain the crystal is a film on the named plane with a free face, and under uniaxial stress a bar along the named direction with free sides, both by linear elasticity. Slopes are for the printed orientation under each equivalent plane or direction. The series takes at each sign the one that lowers the energy most, as if the defect could turn. Each charge is oriented and turned by itself, so the difference of two charges' printed slopes needn't be a level's.", "notes": ["In this host relaxation volumes, and the slopes that follow from them, depend on the supercell's size. In r²SCAN a larger supercell changed 9 of 13 tested states' relaxation volumes in this host by 12 to 36%.", "At the charge -2: In the search this pair lay above its separated parts at every Fermi level, so it isn't bound, and would last only while they can't move."], "host_crystal": {"space_group": "Fd-3m", "a_b_c_Å": {"HSE06": [5.686, 5.686, 5.686], "DD-r²SCAN": [5.667, 5.667, 5.667], "r²SCAN": [5.676, 5.676, 5.676]}, "volume_per_atom_Å3": {"HSE06": 22.98, "DD-r²SCAN": 22.75, "r²SCAN": 22.86}, "bulk_modulus_GPa": {"HSE06": 72, "DD-r²SCAN": 74, "r²SCAN": 72}, "elastic_constants_in_HSE06_GPa": {"C11": 128, "C12": 44, "C44": 68}, "band_gap_eV": {"HSE06": 0.74, "DD-r²SCAN": 0.67, "r²SCAN": 0.43}, "gap_under_pressure_meV_per_GPa": {"HSE06": 51.2, "DD-r²SCAN": 48.4, "r²SCAN": 46.5}, "dipole_to_add_per_unit_charge_for_the_conduction_band_in_HSE06_eV": [3.7, 3.7, 3.7, 0.0, 0.0, 0.0]}, "states": [{"charge": 0, "net_spin_μB": 0, "structure_in_HSE06": {"point_group_within_0.04_Å": "3m", "in_words": "One F lies between the sites, with 1 B at 1.48 Å. One B has 1 F at 1.48 Å and 3 Ge at 2.14 Å, and lies 0.38 Å from a site of Ge, which in the perfect crystal has 4 neighbours at a mean 2.46 Å. The host's other largest moves are Ge by 0.61 Å.", "nearest_atoms_Å": ["F -0.43 -0.43 -0.43", "B 0.43 0.43 0.43", "Ge -1.57 -1.57 -1.57", "Ge -0.97 1.57 1.57", "Ge 1.57 -0.97 1.57", "Ge 1.57 1.57 -0.97"]}, "Bader_charges_and_volumes_in_HSE06": "F -0.90 e and 13.7 Å³; B +0.31 e and 10.4 Å³", "elastic_dipole_eV": {"HSE06": [-1.1, -1.1, -1.1, 4.4, 4.4, 4.4], "DD-r²SCAN": [-1.0, -1.0, -1.0, 4.4, 4.4, 4.4], "r²SCAN": [-1.0, -1.0, -1.0, 4.4, 4.4, 4.4]}, "relaxation_volume_Å3": {"HSE06": -2.5, "DD-r²SCAN": -2.3, "r²SCAN": -2.3}, "slopes_of_the_formation_energy": {"meV_per_%_of_biaxial_strain": {"(0 0 1), (0 1 0), (1 0 0)": {"HSE06": 15, "DD-r²SCAN": 14, "r²SCAN": 13}}, "meV_per_%_of_strain_under_uniaxial_stress": {"[1 1 0], [0 1 1], [1 0 1]": {"HSE06": -38, "DD-r²SCAN": -39, "r²SCAN": -38}, "[1 -1 0], [1 0 -1], [0 1 -1]": {"HSE06": 52, "DD-r²SCAN": 52, "r²SCAN": 51}}}}, {"charge": -2, "net_spin_μB": 0, "structure_in_HSE06": {"point_group_within_0.04_Å": "mm2", "in_words": "One F lies between the sites, with 2 Ge at 2.30 Å and 2 Ge at 2.46 Å. One B has 4 Ge at 2.14 to 2.16 Å, and lies on a site of Ge, which in the perfect crystal has 4 neighbours at a mean 2.46 Å. The host's other largest moves are Ge by 0.33 Å, Ge by 0.33 Å, Ge by 0.30 Å and Ge by 0.30 Å.", "nearest_atoms_Å": ["F -1.43 0.00 0.00", "B 1.43 0.00 0.00", "Ge 2.64 -1.24 -1.24", "Ge 2.64 1.24 1.24", "Ge 0.10 1.21 -1.21", "Ge 0.10 -1.21 1.21", "Ge -2.84 -1.42 -1.42", "Ge -2.84 1.42 1.42"]}, "Bader_charges_and_volumes_in_HSE06": "F -0.87 e and 11.0 Å³; B -0.34 e and 13.1 Å³", "elastic_dipole_eV": {"HSE06": [-6.7, -6.0, -6.0, 0.3, 0.0, 0.0], "DD-r²SCAN": [-6.6, -5.9, -5.9, 0.3, 0.0, 0.0], "r²SCAN": [-6.6, -5.9, -5.9, 0.3, 0.0, 0.0]}, "relaxation_volume_Å3": {"HSE06": -13.9, "DD-r²SCAN": -13.3, "r²SCAN": -13.6}, "relaxation_volume_with_the_Fermi_level_at_the_conduction_band_Å3": {"HSE06": -30.3, "DD-r²SCAN": -28.8, "r²SCAN": -28.5}, "slopes_of_the_formation_energy": {"meV_per_%_of_biaxial_strain": {"(0 0 1), (0 1 0)": {"HSE06": 86, "DD-r²SCAN": 84, "r²SCAN": 84}, "(1 0 0)": {"HSE06": 74, "DD-r²SCAN": 72, "r²SCAN": 71}}, "meV_per_%_of_strain_under_uniaxial_stress": {"[1 1 0], [1 -1 0], [1 0 -1], [1 0 1]": {"HSE06": 42, "DD-r²SCAN": 41, "r²SCAN": 41}, "[0 1 1]": {"HSE06": 33, "DD-r²SCAN": 32, "r²SCAN": 32}, "[0 1 -1]": {"HSE06": 39, "DD-r²SCAN": 38, "r²SCAN": 38}}}}], "levels": [{"transition": "(0/-2)", "above_the_valence_band_eV": {"HSE06": 0.68, "DD-r²SCAN": 0.56, "r²SCAN": 0.43}, "growth_of_its_distance_from_the_valence_band_meV_per_GPa": {"HSE06": -35, "DD-r²SCAN": -34, "r²SCAN": -35}, "growth_of_its_distance_from_the_conduction_band_meV_per_GPa": {"HSE06": 87, "DD-r²SCAN": 83, "r²SCAN": 82}}], "agreement_of_the_methods": "Each of the defect's volumes and slopes has 3 methods. Of the 13 that aren't close to zero, they agree on every sign, and their range is a median 3% of the largest size. They agree on the order of the charges' volumes.", "series_in_HSE06": {"hydrostatic_pressure": {"volume_change_%": [-1.5, 0.0, 1.5], "pressure_GPa": [1.12, 0.0, -1.04], "band_gap_eV": [0.796, 0.74, 0.686], "charge_0": {"change_in_formation_energy_meV": [-18, 0, 16], "mean_distance_from_F_to_its_1_nearest_B_Å": [1.479, 1.479, 1.478], "mean_distance_from_B_to_its_1_nearest_F_Å": [1.479, 1.479, 1.478]}, "charge_-2": {"change_in_formation_energy_meV": [-99, 0, 94], "mean_distance_from_F_to_its_4_nearest_Ge_Å": [2.37, 2.378, 2.386], "mean_distance_from_B_to_its_4_nearest_Ge_Å": [2.14, 2.151, 2.162]}, "(0/-2)_above_the_valence_band_eV": [0.637, 0.678, 0.717], "notes": ["At +1.5%, (0/-2) lies in the conduction band, so the charge -2 isn't stable in the gap there, though the supercell holds it."]}, "biaxial_strain_on_(0 0 1)_unless_another_is_named": {"strain_%": [-2.0, -1.0, 0.0, 1.0, 2.0], "stress_GPa": [-3.05, -1.47, 0.0, 1.36, 2.62], "volume_change_per_unit_strain": 1.3, "band_gap_eV": [0.714, 0.735, 0.74, 0.598, 0.45], "rise_of_the_valence_top_beyond_its_mean_slope_meV": [102, 49, 0, 90, 178], "what_spin–orbit_coupling_would_add_to_that_rise_meV": [1, 1, 0, -35, -53], "charge_0": {"change_in_formation_energy_meV": [-41, -18, 0, 12, 22], "mean_distance_from_F_to_its_1_nearest_B_Å": [1.479, 1.478, 1.479, 1.478, 1.476], "mean_distance_from_B_to_its_1_nearest_F_Å": [1.479, 1.478, 1.479, 1.478, 1.476]}, "charge_-2": {"plane": ["(0 0 1)", "(0 0 1)", null, "(1 0 0)", "(1 0 0)"], "change_in_formation_energy_meV": [-381, -185, 0, -106, -209], "mean_distance_from_F_to_its_4_nearest_Ge_Å": [2.362, 2.37, 2.378, 2.382, 2.387], "mean_distance_from_B_to_its_4_nearest_Ge_Å": [2.131, 2.141, 2.151, 2.159, 2.167]}, "(0/-2)_above_the_valence_band_eV": [0.508, 0.594, 0.678, 0.619, 0.563], "notes": ["At +1% and +2%, (0/-2) lies in the conduction band, so the charge -2 isn't stable in the gap there, though the supercell holds it."]}, "uniaxial_stress_along_[1 1 0]_unless_another_is_named": {"strain_%": [-1.0, 0.0, 1.0], "stress_GPa": [-1.42, 0.0, 1.35], "volume_change_per_unit_strain": 0.64, "band_gap_eV": [0.639, 0.74, 0.615], "rise_of_the_valence_top_beyond_its_mean_slope_meV": [68, 0, 43], "what_spin–orbit_coupling_would_add_to_that_rise_meV": [-26, 0, -11], "charge_0": {"direction": ["[1 -1 0]", null, "[1 1 0]"], "change_in_formation_energy_meV": [-53, 0, -40], "mean_distance_from_F_to_its_1_nearest_B_Å": [1.481, 1.479, 1.48], "mean_distance_from_B_to_its_1_nearest_F_Å": [1.481, 1.479, 1.48]}, "charge_-2": {"direction": ["[1 1 0]", null, "[0 1 1]"], "change_in_formation_energy_meV": [-180, 0, -54], "mean_distance_from_F_to_its_4_nearest_Ge_Å": [2.374, 2.378, 2.383], "mean_distance_from_B_to_its_4_nearest_Ge_Å": [2.146, 2.151, 2.155]}, "(0/-2)_above_the_valence_band_eV": [0.615, 0.678, 0.671], "notes": ["At +1%, (0/-2) lies in the conduction band, so the charge -2 isn't stable in the gap there, though the supercell holds it."]}}, "run_times": ["HSE06 relaxation and search for lower states of the perfect supercell, in the DFT code (256 atoms): 115 s on one H200.", "HSE06 relaxation and search for lower states, in the DFT code, 2 runs (257 atoms): 132 to 133 s each on one H200.", "HSE06 relaxations and searches for lower states under strain of the perfect supercell, in the DFT code, 2 runs (256 atoms): 223 to 239 s each on one H100.", "HSE06 relaxations and searches for lower states under strain of the perfect supercell, in the DFT code, 4 runs (256 atoms): 217 to 415 s each on one H200.", "HSE06 relaxations and searches for lower states under strain, in the DFT code, 2 runs (257 atoms): 979 to 1,013 s each on one H200.", "DD-r²SCAN relaxation and search for lower states of the perfect supercell, in the DFT code (256 atoms): 132 s on one H200.", "DD-r²SCAN relaxation and search for lower states, in the DFT code, 2 runs (257 atoms): 142 to 147 s each on one H200.", "r²SCAN relaxation and search for lower states of the perfect supercell, in the DFT code (256 atoms): 295 s on 32 vCPUs (AMD EPYC).", "r²SCAN relaxation and search for lower states, in the DFT code, 2 runs (257 atoms): 395 to 503 s each on 32 vCPUs (AMD EPYC)."]}